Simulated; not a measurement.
{"property": "how strain changes a point defect's energies", "host": "wurtzite AlN", "formula": "AlN", "defect": "Zr on a site of Al paired with Zr on a site of Al", "symbol": "Zr_Al–Zr_Al", "method": "Plane-wave PAW DFT, in a supercell of 300 sites with one k-point at Γ, Gaussian smearing of 0.01 eV and no symmetry, at 0 K and without vibrations, dispersion or spin–orbit coupling. Each charge starts from its own lowest site, structure and spin, which a search of many sites, rebonded shapes and random moves had found in r²SCAN and HSE06, without strain and with an older build. HSE06 relaxed the atoms to 0.005 eV/Å without strain, and to 0.01 at each strain of the series. DD-r²SCAN and r²SCAN each moved the atoms again, without strain. Each method has its own lattice and elastic constants, and its cutoff's middle is 510 eV in HSE06, 570 eV in DD-r²SCAN and 570 eV in r²SCAN. DD-r²SCAN is a dielectric-dependent global hybrid on r²SCAN, whose 23.6% of exact exchange is the inverse of r²SCAN's optical permittivity. G₀W₀ gives only the slope of the host's gap, on r²SCAN's orbitals and lattice and among 6×6×2 k-points, and warned that its gap or screening isn't converged. Each relaxed cell was searched for lower electronic states, with an open shell's net spin held. A strained one starts from the unstrained structure and magnetic order, so another form may come lower under strain. Dipoles come from the stress less the perfect supercell's, averaged over the defect's own symmetry. Charged formation energies have Kumagai and Oba's correction, with r²SCAN's static permittivity and its slope in the strain. Their dipoles take the band edge's own slope, in place of the program's estimated offset.", "known_error": "Against measurements, and as a share of their mean size, HSE06 missed the volumes of 12 dopants in Si, Ge, GaAs and diamond by 20% on average, the pressure shifts of 16 levels in Si, Ge, GaAs and InP by 19%, and the traceless dipoles of 6 defects in Si and diamond by 26%, with every clear sign right. Most of those levels' shifts are largely the band's own. No other host was checked, and so no oxide or nitride.", "definitions": "Strain and stress are positive in tension. The conventional cell's a lies along x and its b in the plane of x and y, and tensors are listed as xx, yy, zz, yz, xz and xy. The elastic dipole is minus the formation energy's slope in the strain, with the atoms' chemical potentials fixed. The relaxation volume is that energy's slope in the pressure, where 1 Å³ is 6.24 meV/GPa. It's the crystal's change of volume at a fixed number of sites. An atom's listed neighbours are only its nearest, and may leave out bonds that are over about a tenth longer. A charged defect's values depend on where its electrons go, and have the Fermi level tied to the valence band's top unless they name the conduction band. Where a strain splits either edge, dipoles and slopes take its mean, while the series takes the highest valence state and the lowest conduction one. Under biaxial strain the crystal is a film on the named plane with a free face, and under uniaxial stress a bar along the named direction with free sides, both by linear elasticity. Slopes are for the printed orientation under each equivalent plane or direction. The series takes at each sign the one that lowers the energy most, as if the defect could turn. Each charge is oriented and turned by itself, so the difference of two charges' printed slopes needn't be a level's. The values hold only for the printed form and its copies under the host's symmetry. Any form on an unlike site or along an unlike bond (basal instead of along c, or the reverse) wasn't strained, though it can lie close in energy and have slopes of the other sign.", "notes": ["At the charge 0: Another spin lay close in the search, so the spin is uncertain.", "By the search it can also take the charge -2 and +2, at which it wasn't strained."], "host_crystal": {"space_group": "P6_3mc", "a_b_c_Å": {"HSE06": [3.105, 3.105, 4.968], "DD-r²SCAN": [3.094, 3.094, 4.951], "r²SCAN": [3.107, 3.107, 4.979]}, "volume_per_atom_Å3": {"HSE06": 10.37, "DD-r²SCAN": 10.26, "r²SCAN": 10.41}, "bulk_modulus_GPa": {"HSE06": 212, "DD-r²SCAN": 220, "r²SCAN": 210}, "elastic_constants_in_HSE06_GPa": {"C11": 406, "C12": 140, "C13": 110, "C33": 381, "C44": 123, "C66": 133}, "band_gap_eV": {"HSE06": 5.62, "DD-r²SCAN": 6.79, "r²SCAN": 4.91}, "gap_under_pressure_meV_per_GPa": {"HSE06": 43.7, "DD-r²SCAN": 43.8, "r²SCAN": 42.1, "G₀W₀": 47.5}, "dipole_to_add_per_unit_charge_for_the_conduction_band_in_HSE06_eV": [12.2, 12.2, 4.4, 0.0, 0.0, 0.0]}, "states": [{"charge": 1, "net_spin_μB": 1, "structure_in_HSE06": {"point_group_within_0.04_Å": "m", "in_words": "One Zr has 4 N at 2.04 to 2.09 Å, and lies on a site of Al, which in the perfect crystal has 4 neighbours at a mean 1.89 Å. A second has the same distances. The largest moments, in μB, are 0.30 on Zr and 0.30 on Zr.", "nearest_atoms_Å": ["Zr -0.77 -1.33 0.00", "Zr 0.77 1.33 0.00", "N 2.46 0.40 -0.64", "N 0.89 -2.33 -0.64", "N -1.02 0.59 -0.72", "N -0.83 -1.33 2.07", "N 0.74 1.39 2.07", "N 0.71 3.33 -0.61", "N -2.53 -2.28 -0.61"]}, "Bader_charges_and_volumes_in_HSE06": "Zr +2.14 e and 12.1 Å³; Zr +2.14 e and 12.1 Å³; the perfect host's Al +2.48 e and 3.7 Å³; the perfect host's N -2.48 e and 17.0 Å³", "elastic_dipole_eV": {"HSE06": [24.1, 21.9, 25.8, -0.1, 0.1, -1.9], "DD-r²SCAN": [25.5, 23.3, 27.1, 0.0, 0.1, -2.0], "r²SCAN": [24.3, 22.2, 26.8, -0.1, 0.1, -1.8]}, "relaxation_volume_Å3": {"HSE06": 18.2, "DD-r²SCAN": 18.5, "r²SCAN": 18.8}, "relaxation_volume_with_the_Fermi_level_at_the_conduction_band_Å3": {"HSE06": 25.2, "DD-r²SCAN": 25.5, "r²SCAN": 25.5}, "slopes_of_the_formation_energy": {"meV_per_%_of_biaxial_strain": {"(0 0 1)": {"HSE06": -311, "DD-r²SCAN": -335, "r²SCAN": -317}}, "meV_per_%_of_strain_under_uniaxial_stress": {"[1 0 0], [0 1 0]": {"HSE06": -124, "DD-r²SCAN": -134, "r²SCAN": -127}, "[1 1 0]": {"HSE06": -83, "DD-r²SCAN": -90, "r²SCAN": -86}}}}, {"charge": 0, "net_spin_μB": 2, "structure_in_HSE06": {"point_group_within_0.04_Å": "m", "in_words": "One Zr has 3 N at 2.08 to 2.09 Å, 1 N at 2.25 Å, 1 Zr at 2.85 Å and 2 Al at 2.93 Å, and lies 0.35 Å from a site of Al, which in the perfect crystal has 4 neighbours at a mean 1.89 Å. One Zr has 4 N at 2.08 to 2.15 Å and 1 Zr at 2.85 Å, and lies on a site of Al, which in the perfect crystal has 4 neighbours at a mean 1.89 Å. The host's other largest moves are N by 0.37 Å. The largest moments, in μB, are 0.68 on Zr and 0.58 on Zr.", "nearest_atoms_Å": ["Zr 0.75 0.43 -1.13", "Zr -0.75 -0.43 1.13", "N 0.74 2.44 -1.64", "N 2.49 -0.58 -1.64", "N 1.05 0.61 0.99", "N -2.57 0.55 0.83", "N -0.81 -2.50 0.83", "N -1.04 -0.60 -1.61", "N -0.78 -0.45 3.38", "Al -2.48 0.47 -1.05", "Al -0.83 -2.38 -1.05"]}, "Bader_charges_and_volumes_in_HSE06": "Zr +1.90 e and 12.9 Å³; Zr +1.96 e and 12.6 Å³", "elastic_dipole_eV": {"HSE06": [30.6, 30.8, 11.8, 1.9, 3.4, -0.2], "DD-r²SCAN": [32.4, 32.6, 13.0, 2.1, 3.7, -0.1], "r²SCAN": [30.9, 31.1, 12.7, 2.0, 3.4, -0.2]}, "relaxation_volume_Å3": {"HSE06": 17.8, "DD-r²SCAN": 18.3, "r²SCAN": 18.5}, "slopes_of_the_formation_energy": {"meV_per_%_of_biaxial_strain": {"(0 0 1)": {"HSE06": -546, "DD-r²SCAN": -577, "r²SCAN": -550}}, "meV_per_%_of_strain_under_uniaxial_stress": {"[1 0 0], [1 1 0]": {"HSE06": -192, "DD-r²SCAN": -204, "r²SCAN": -195}, "[0 1 0]": {"HSE06": -197, "DD-r²SCAN": -207, "r²SCAN": -199}}}}, {"charge": -1, "net_spin_μB": 1, "structure_in_HSE06": {"point_group_within_0.04_Å": "m", "in_words": "One Zr has 3 N at 2.11 Å, 1 N at 2.38 Å, 1 N at 2.62 Å, 1 Zr at 2.79 Å and 2 Al at 2.82 Å, and lies 0.49 Å from a site of Al, which in the perfect crystal has 4 neighbours at a mean 1.89 Å. One Zr has 4 N at 2.10 to 2.19 Å, 1 Zr at 2.79 Å and 3 Al at 2.99 Å, and lies 0.16 Å from a site of Al, which in the perfect crystal has 4 neighbours at a mean 1.89 Å. The host's other largest moves are N by 0.38 Å and N by 0.32 Å. The largest moments, in μB, are 0.35 on Zr and 0.19 on Zr.", "nearest_atoms_Å": ["Zr 0.76 0.44 -1.08", "Zr -0.76 -0.44 1.08", "N 2.51 -0.61 -1.57", "N 0.72 2.48 -1.57", "N 1.06 0.61 1.08", "N -2.60 0.58 0.91", "N -0.80 -2.55 0.91", "N -1.08 -0.62 -1.51", "N -0.79 -0.46 3.47", "Al -2.49 0.47 -0.96", "Al -0.84 -2.39 -0.96", "Al 2.35 -0.51 -3.43", "Al -0.89 -0.52 -3.39", "Al 0.74 2.29 -3.43"]}, "Bader_charges_and_volumes_in_HSE06": "Zr +1.70 e and 13.6 Å³; Zr +1.74 e and 13.2 Å³", "elastic_dipole_eV": {"HSE06": [34.7, 37.1, 6.4, 2.1, 3.6, -2.1], "DD-r²SCAN": [36.9, 39.4, 7.4, 2.3, 4.0, -2.2], "r²SCAN": [35.0, 37.5, 6.9, 2.1, 3.7, -2.1]}, "relaxation_volume_Å3": {"HSE06": 18.7, "DD-r²SCAN": 19.3, "r²SCAN": 19.3}, "relaxation_volume_with_the_Fermi_level_at_the_conduction_band_Å3": {"HSE06": 11.7, "DD-r²SCAN": 12.3, "r²SCAN": 12.5}, "slopes_of_the_formation_energy": {"meV_per_%_of_biaxial_strain": {"(0 0 1)": {"HSE06": -681, "DD-r²SCAN": -721, "r²SCAN": -687}}, "meV_per_%_of_strain_under_uniaxial_stress": {"[1 0 0], [1 1 0]": {"HSE06": -226, "DD-r²SCAN": -241, "r²SCAN": -229}, "[0 1 0]": {"HSE06": -273, "DD-r²SCAN": -289, "r²SCAN": -276}}}}], "levels": [{"transition": "(+1/0)", "notes": ["These charges' lowest forms are different centres, on unlike sites, along unlike axes or with their parts exchanged. So this level and its shifts hold only if the defect can move from one to the other."], "above_the_valence_band_eV": {"HSE06": 4.03, "DD-r²SCAN": 4.57, "r²SCAN": 3.45}, "growth_of_its_distance_from_the_valence_band_meV_per_GPa": {"HSE06": -2, "DD-r²SCAN": -1, "r²SCAN": -2}, "growth_of_its_distance_from_the_conduction_band_meV_per_GPa": {"HSE06": 46, "DD-r²SCAN": 45, "r²SCAN": 44}}, {"transition": "(0/-1)", "above_the_valence_band_eV": {"HSE06": 4.75, "DD-r²SCAN": 5.38, "r²SCAN": 4.21}, "growth_of_its_distance_from_the_valence_band_meV_per_GPa": {"HSE06": 6, "DD-r²SCAN": 6, "r²SCAN": 5}, "growth_of_its_distance_from_the_conduction_band_meV_per_GPa": {"HSE06": 38, "DD-r²SCAN": 37, "r²SCAN": 37}}], "agreement_of_the_methods": "Each of the defect's volumes and slopes has 3 methods. Of the 17 that aren't close to zero, they agree on every sign, and their range is a median 6% of the largest size. They agree on the order of the charges' volumes.", "series_in_HSE06": {"hydrostatic_pressure": {"volume_change_%": [-1.5, 0.0, 1.5], "pressure_GPa": [3.27, 0.0, -3.08], "band_gap_eV": [5.761, 5.623, 5.485], "charge_+1": {"change_in_formation_energy_meV": [367, 0, -354], "the_same_at_the_conduction_band_meV": [506, 0, -492], "mean_distance_from_Zr_to_its_4_nearest_N_Å": [2.059, 2.066, 2.074]}, "charge_0": {"change_in_formation_energy_meV": [359, 0, -349], "mean_distance_from_Zr_to_its_4_nearest_N_Å": [2.111, 2.119, 2.126]}, "charge_-1": {"change_in_formation_energy_meV": [375, 0, -367], "mean_distance_from_Zr_to_its_3_nearest_N_Å": [2.104, 2.112, 2.119], "mean_distance_from_Zr_to_its_4_nearest_N_Å": [2.13, 2.138, 2.146]}, "(+1/0)_between_different_centres_above_the_valence_band_eV": [4.018, 4.027, 4.032], "(0/-1)_above_the_valence_band_eV": [4.769, 4.752, 4.735]}, "biaxial_strain_on_(0 0 1)": {"strain_%": [-2.0, -1.0, 0.0, 1.0, 2.0], "stress_GPa": [-10.51, -5.05, 0.0, 4.65, 8.92], "volume_change_per_unit_strain": 1.42, "band_gap_eV": [6.014, 5.84, 5.623, 5.405, 5.189], "rise_of_the_valence_top_beyond_its_mean_slope_meV": [28, -2, 0, -4, -15], "charge_+1": {"change_in_formation_energy_meV": [610, 299, 0, -323, -666], "the_same_at_the_conduction_band_meV": [1002, 517, 0, -540, -1100], "mean_distance_from_Zr_to_its_4_nearest_N_Å": [2.052, 2.059, 2.066, 2.075, 2.083]}, "charge_0": {"change_in_formation_energy_meV": [1098, 549, 0, -540, -1067], "mean_distance_from_Zr_to_its_4_nearest_N_Å": [2.095, 2.107, 2.119, 2.13, 2.141]}, "charge_-1": {"change_in_formation_energy_meV": [1356, 689, 0, -669, -1315], "mean_distance_from_Zr_to_its_3_nearest_N_Å": [2.085, 2.098, 2.112, 2.126, 2.14], "mean_distance_from_Zr_to_its_4_nearest_N_Å": [2.113, 2.126, 2.138, 2.151, 2.165]}, "(+1/0)_between_different_centres_above_the_valence_band_eV": [4.514, 4.276, 4.027, 3.809, 3.626], "(0/-1)_above_the_valence_band_eV": [5.01, 4.893, 4.752, 4.624, 4.505]}, "uniaxial_stress_along_[1 0 0]_unless_another_is_named": {"strain_%": [-1.0, 0.0, 1.0], "stress_GPa": [-3.53, 0.0, 3.35], "volume_change_per_unit_strain": 0.51, "band_gap_eV": [5.698, 5.623, 5.544], "charge_+1": {"direction": ["[1 1 0]", null, "[1 0 0]"], "change_in_formation_energy_meV": [78, 0, -129], "the_same_at_the_conduction_band_meV": [154, 0, -207], "mean_distance_from_Zr_to_its_4_nearest_N_Å": [2.065, 2.066, 2.07]}, "charge_0": {"direction": ["[1 0 0]", null, "[0 1 0]"], "change_in_formation_energy_meV": [188, 0, -200], "mean_distance_from_Zr_to_its_4_nearest_N_Å": [2.115, 2.119, 2.123]}, "charge_-1": {"direction": ["[1 0 0]", null, "[0 1 0]"], "change_in_formation_energy_meV": [222, 0, -275], "mean_distance_from_Zr_to_its_3_nearest_N_Å": [2.107, 2.112, 2.116], "mean_distance_from_Zr_to_its_4_nearest_N_Å": [2.134, 2.138, 2.144]}, "(+1/0)_between_different_centres_above_the_valence_band_eV": [4.137, 4.027, 3.955], "(0/-1)_above_the_valence_band_eV": [4.786, 4.752, 4.678]}}, "run_times": ["HSE06 relaxation and search for lower states of the perfect supercell, in the DFT code (300 atoms): 30 s on one H100.", "HSE06 relaxation and search for lower states, in the DFT code, 3 runs (300 atoms): 39 to 61 s each on one H100.", "HSE06 relaxations and searches for lower states under strain of the perfect supercell, in the DFT code, 5 runs (300 atoms): 50 to 97 s each on one H200.", "HSE06 relaxations and searches for lower states under strain, in the DFT code, 3 runs (300 atoms): 199 to 354 s each on one H100.", "DD-r²SCAN relaxation and search for lower states of the perfect supercell, in the DFT code (300 atoms): 43 s on one H200.", "DD-r²SCAN relaxation and search for lower states, in the DFT code, 3 runs (300 atoms): 51 to 71 s each on one H100.", "r²SCAN relaxation and search for lower states of the perfect supercell, in the DFT code (300 atoms): 66 s on 16 vCPUs (AMD EPYC).", "r²SCAN relaxation and search for lower states, in the DFT code, 3 runs (300 atoms): 269 to 411 s each on 16 vCPUs (AMD EPYC 9755, Intel Xeon 6975P-C)."]}